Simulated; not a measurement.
{"formula": "Y3Al2Ge2", "space_group": "Immm", "property": "magnetic ground state among collinear orders", "method": {"name": "r²SCAN", "program": "dft", "known_error": "On metals with no moment on V to Ni or in an f shell in our tests, it told rightly whether a magnet has a net moment or is an antiferromagnet in 4 of 7, gave moments to 7 of 18 that have no magnetic order, and made weak magnets' moments several times too large. Its competing phases and elements may have used any of our builds. Put on one zero, their energies agreed within 0.13 meV per atom in nine of ten, but about one magnetic run in fifty ended in another state."}, "notes": ["The moments are spins alone, and a site's is that within a sphere whose radius is about 0.4 of its atom's shortest bond.", "A label such as Y2 counts that element's sites, in the structure's order."], "caution": "Some of these results are doubtful; see the notes after them.", "structure": {"cell": {"a": 3.994, "b": 4.277, "c": 18.498}, "sites": [["Y", "2a", 0, 0, 0], ["Y", "4j", 0.5, 0, 0.1867], ["Al", "4i", 0, 0, 0.4326], ["Ge", "4j", 0.5, 0, 0.3497]], "relaxed_in": "r²SCAN", "starting_structure": "a guess, made by putting other elements into a structure that a learned potential had relaxed, and scaling its cell"}, "values": {"magnetic_order": "antiferromagnetic", "kind_of_order_is_decided_in_this_method": true, "net_moment_μB_per_formula_unit": 0.0, "site_moments_μB": {"Y2": [0.12, -0.12], "Al": [0.01, -0.01], "Ge": [0.02, -0.02]}, "list_of_orders": [{"order": "the ground state's order (spins opposed in all of the Y2–Y2 pairs at 6.91 Å)", "energy_meV_per_magnetic_atom": -0.7}, {"order": "parallel spins", "energy_meV_per_magnetic_atom": 0}, {"order": "spins opposed in all of the Al–Al pairs at 7.36 Å", "energy_meV_per_magnetic_atom": 6.3}]}, "ground_state": {"method": "r²SCAN", "program": "dft", "energy_above_hull_meV_per_atom": 11}, "notes_on_the_results": {"notes": ["By their coarse meshes of k-points, the list's energies can be several meV off.", "Spins are parallel out to 6.78 Å, and opposed in all of the Y2–Y2 pairs at 6.91 Å and in none at 7.12 Å. Each spin is spread over several atoms or lies between them. The spin density's absolute value adds up to 0.85 μB per formula unit, and the moments within atomic spheres, without their signs, to 0.30. The state that counts as parallel spins has a net moment of 0.56 μB per formula unit. DFT often gives a metal weak moments that the real one lacks, so this one's may not be real.", "This is the lowest state found from 13 collinear starts. The list's distances and energies, per magnetic atom, are from rougher runs with fewer k-points, on the structure relaxed from parallel spins. With the full k-points, and relaxed only where that promised a gain, this state lies 4.1 meV per magnetic atom below parallel spins. Relaxing this order promised next to no gain, so its structure is the one to which the parallel start relaxed. Most of the moment lies outside the spheres of the atoms that count as magnetic, so these energies aren't couplings between those atoms' spins. The list leaves out the starts that lost their opposed spins, or that were compared only on other k-points. On the structure relaxed from parallel spins, this order lies 4.1 meV per magnetic atom below them with the full k-points, and 4.1 below them with a finer mesh. The atoms that count as magnetic here are 2/3 of the Y."]}}